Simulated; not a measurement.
{"property": "nucleation of a metal on a surface: a small cluster, flat against heaped", "metal": "Ru", "atoms": 4, "substrate": "α-cristobalite SiO₂(101) with 4.9 Cl per nm²", "series": ["Ru clusters on α-cristobalite SiO₂(101) with 4.9 Cl per nm², by the number of atoms", "Clusters of 4 atoms on α-cristobalite SiO₂(101) with 4.9 Cl per nm², by the metal", "Clusters of 4 Ru atoms, by the substrate"], "slab": "The slab was cut from the bulk crystal, with two sheets of tetrahedra. Its lowest layers are held at the bulk's places, and their cut bonds are capped with H. Its top was annealed with the learned potential PET-MAD-S 1.6, and r²SCAN+rVV10 then chose among several forms. Its cell has 104 atoms.", "method": "Plane-wave PAW DFT, with a dipole correction, a 2×2 k-mesh and 0.03 eV of Gaussian smearing, from which the energies are extrapolated to none. r²SCAN+rVV10 (cutoff 570 eV) chose the structures. PBEsol (510 eV) and rev-vdW-DF2 (510 eV) relaxed those again wherever they give a value, with no wider search. All are on r²SCAN+rVV10's lattice. HSE06+D3(BJ) (510 eV) gives single points on r²SCAN+rVV10's structures. In the DFT code each final energy had a search for lower electronic states with collinear spins, which doesn't try every magnetic order. There is no spin–orbit, zero-point or thermal term, and no vibrations were calculated. The free atom is in each method's lowest state, which needn't be the real atom's.", "search": "The learned potentials PET-MAD-S v1.6.0 and PET-OMat-S v1.0.0 (with D3) and a third one relaxed 466 random, grown and altered starts, and any that split or came within 4.3 Å of its periodic image was dropped. r²SCAN+rVV10 at 450 eV on a 1×1 k-mesh shifted off Γ began to relax 22 of their low structures, and went on with 10, of which 4 had the full settings. A potential also chose some of the relaxations' steps, but every structure here ends on DFT's own forces (at most 0.06 eV/Å, or 0.08 in the other relaxed methods).", "definitions": "A cluster is heaped if an atom sits on top of others, or stands over 1.2 Å above one and clearly further from the slab, so an upright one counts. Any other is called flat, and can be tilted, puckered or even three-dimensional. Either may be a saddle. One under which a bond of the slab has parted counts apart, as reacted. Reactions, alloying and defects weren't searched for. But for their difference, the energies are of the lower of flat and heaped, and a positive binding is a gain.", "known_errors": "This method missed our own marks against measurements. In r²SCAN+rVV10, dimers' binding on metals had a median error of 47% (0.09 eV; always guessing the measured median gives 34%), too strong in 6 of 14, with the right sign in 10 of 11 changes over 0.1 eV. Lone atoms' binding, nearly all on metals, had a median error of 26% (0.53 eV; always guessing the measured median gives 15%), too strong in 21 of 26, with the right sign in 48 of 62 changes over 0.1 eV. Whether the flat cluster of six is the lower gave the observed wetting in 50 of 59 pairs, and wrongly said 'wets' in 9 and 'does not wet' in 0, while guessing that metals alone are wetted gets 50. No nitride, silica or passivated face was among these. A search of twice the effort from another seed, on 25 random pairs of this sort, ended over 0.1 eV lower for 8 of 129 structures and as much higher for 1 (by at most 1.2 eV, or 11% of that one's binding against free atoms). It found 6 forms that the first hadn't, and missed 3. With a denser mesh (and a metal one layer thicker) or a wider sheet, the binding per atom of 12 clusters of four against free atoms moved by at most 0.09 eV (2%). Heaped less flat moved by at most 0.11 eV (10% of its mean size), but for one case whose new search missed the lowest heap, by 2.0 eV.", "doubts": ["Some of these results are doubtful; see the notes after them."], "note": "Its flat form's atoms differ in height by 0.9 Å, so that form isn't a level layer. Its heaped form reaches 1.2 Å deeper than the flat one, into the surface or a hollow of it, and so isn't a mound on top.", "energies_eV": {"heaped less flat, for the whole cluster (positive if flat is lower)": {"r²SCAN+rVV10": -0.49, "PBEsol": -0.2, "rev-vdW-DF2": -0.03, "HSE06+D3(BJ)": -0.62}, "binding per atom, against lone adatoms": {"r²SCAN+rVV10": 2.1, "PBEsol": 2.37, "rev-vdW-DF2": 2.35, "HSE06+D3(BJ)": 1.69}, "binding of the last atom, against a lone adatom": {"r²SCAN+rVV10": 3.48, "PBEsol": 4.42, "rev-vdW-DF2": 4.02}, "energy per atom over the bulk metal": {"r²SCAN+rVV10": 3.66, "PBEsol": 3.86, "rev-vdW-DF2": 3.7}, "binding per atom, against free atoms": {"r²SCAN+rVV10": 3.01, "PBEsol": 3.91, "rev-vdW-DF2": 3.46, "HSE06+D3(BJ)": 2.47}, "binding against two clusters, of 2 and 2 atoms": {"r²SCAN+rVV10": 4.87, "rev-vdW-DF2": 5.02, "HSE06+D3(BJ)": 4.27}}, "agreement_on_the_sign": {"heaped less flat, for the whole cluster (positive if flat is lower)": "too close to tell, as a value is within 0.05 eV of zero", "binding per atom, against lone adatoms": "all 4 methods agree"}, "changes_of_form": ["Of the flat structures that r²SCAN+rVV10 followed, 1 became heaped and 4 reacted with the surface. So the one that is given may be barely stable, or a saddle."], "reacted_over_the_lowest_intact_in_r²SCAN+rVV10_eV": -2.01, "structures_in_r²SCAN+rVV10": {"surface_cell_ang": [[12.86, 0.0], [-2.05, 12.69]], "flat": {"shape": "planar", "raised_atoms": 0, "distances_between_neighbours_ang": [2.22, 2.23, 2.24, 2.3, 3.17, 3.19], "each_atom's_nearest_in_the_slab_ang": ["Cl 2.47", "Cl 2.59", "Cl 3.78", "Cl 2.62"], "heights_over_the_clean_slab's_highest_atom_but_H_ang": [0.83, 0.72, 1.63, 1.47], "largest_move_of_a_slab_atom_but_H_ang": 0.47, "bader_charge_e": 0.07, "atoms'_Hirshfeld_moments_muB": [-1.1, -1.3, 1.2, 1.2], "moment_of_the_cell_muB": 0.0, "highest_filled_and_lowest_empty_level_on_the_mesh_from_the_vacuum_eV": [-4.02, -3.07], "binding_within_the_cluster_lifted_off_and_frozen_eV": 10.33, "binding_of_that_frozen_cluster_to_the_slab_eV": 1.21, "distance_to_its_periodic_image_ang": 10.0, "atoms_from_its_middle_ang": ["Ru 1.45 0.53 -0.33", "Ru -0.59 1.42 -0.45", "Ru 0.60 -1.39 0.47", "Ru -1.45 -0.57 0.31"], "nearest_slab_atoms_ang": ["Cl 3.51 0.61 -1.69", "Cl -0.71 3.73 -1.61", "Cl -2.63 -2.31 -1.26", "O -0.78 -0.68 -3.08", "O 0.33 1.74 -3.70"]}, "heaped": {"shape": "three-dimensional", "raised_atoms": 1, "distances_between_neighbours_ang": [2.28, 2.29, 2.4, 2.53, 2.61, 2.66], "each_atom's_nearest_in_the_slab_ang": ["O 2.45, Cl 2.77", "Cl 2.38", "Cl 3.66", "O 2.29, Si 2.29, O 2.40"], "heights_over_the_clean_slab's_highest_atom_but_H_ang": [0.0, 1.06, 1.69, -0.47], "largest_move_of_a_slab_atom_but_H_ang": 1.3, "bader_charge_e": 0.34, "atoms'_Hirshfeld_moments_muB": [1.7, 1.8, 1.6, 0.8], "moment_of_the_cell_muB": 6.0, "highest_filled_and_lowest_empty_level_on_the_mesh_from_the_vacuum_eV": [-4.03, -3.36], "binding_within_the_cluster_lifted_off_and_frozen_eV": 9.88, "binding_of_that_frozen_cluster_to_the_slab_eV": 2.15, "distance_to_its_periodic_image_ang": 10.3, "atoms_from_its_middle_ang": ["Ru -1.47 -0.10 -0.57", "Ru 0.45 1.32 0.49", "Ru -0.12 -0.81 1.12", "Ru 1.13 -0.40 -1.04"], "nearest_slab_atoms_ang": ["O 2.03 -0.08 -3.12", "Si 1.01 1.27 -2.61", "Cl 0.37 3.04 -1.14", "O 1.00 -2.37 -2.41", "O -2.73 0.82 -2.46", "Cl -4.18 -0.67 -0.53", "Si 1.88 -1.61 -3.58", "Si -4.09 -0.06 -2.48", "O -1.64 -2.33 -2.92", "O -0.32 1.09 -3.59"]}, "reacted": {"shape": "planar", "distances_between_neighbours_ang": [2.22, 2.26, 2.27, 2.29, 3.16, 3.23], "each_atom's_nearest_in_the_slab_ang": ["Cl 2.51, Si 2.69", "Cl 2.50", "O 2.46", "Cl 2.25, Si 2.39"], "heights_over_the_clean_slab's_highest_atom_but_H_ang": [0.1, 0.1, -0.03, 0.09], "slab_bonds_parted": {"Cl–Si": 1}, "largest_move_of_a_slab_atom_but_H_ang": 3.02, "bader_charge_e": 0.66, "atoms'_Hirshfeld_moments_muB": [0.0, 1.8, 1.0, -0.8], "moment_of_the_cell_muB": 2.0, "highest_filled_and_lowest_empty_level_on_the_mesh_from_the_vacuum_eV": [-4.99, -4.15], "distance_to_its_periodic_image_ang": 10.5, "atoms_from_its_middle_ang": ["Ru 0.98 1.24 0.03", "Ru 1.29 -0.96 0.04", "Ru -0.96 -1.25 -0.09", "Ru -1.30 0.97 0.02"], "nearest_slab_atoms_ang": ["Cl -2.66 2.07 1.44", "Si -0.43 0.66 -2.18", "O -0.68 -2.83 -1.97", "Cl 3.40 -2.23 -0.38", "Cl 3.31 2.17 0.07", "O 0.54 -0.56 -2.82", "O -1.84 0.32 -3.09", "Cl -2.12 -4.31 0.00", "Si -1.95 -3.83 -1.97", "O 0.14 1.93 -3.12", "Si 0.35 -2.12 -3.04"]}}, "states_in_HSE06+D3(BJ)": {"flat": {"moment_of_the_cell_muB": 0.0, "highest_filled_and_lowest_empty_level_on_the_mesh_from_the_vacuum_eV": [-4.33, -2.64]}, "heaped": {"moment_of_the_cell_muB": 6.0, "highest_filled_and_lowest_empty_level_on_the_mesh_from_the_vacuum_eV": [-4.44, -2.82]}, "clean slab": {"band_edges_from_the_vacuum_on_a_2x2_mesh_through_Gamma_eV": [-9.26, -1.52]}, "D3's_part_of_heaped_less_flat_which_can_jump_with_coordination_eV": -0.15}, "lone_adatom": {"binding_against_the_free_atom_eV": {"r²SCAN+rVV10": 0.91, "PBEsol": 1.54, "rev-vdW-DF2": 1.1, "HSE06+D3(BJ)": 0.78}, "in_r²SCAN+rVV10": {"each_atom's_nearest_in_the_slab_ang": ["Si 2.36, Cl 2.43, Cl 2.53, O 2.57"], "heights_over_the_clean_slab's_highest_atom_but_H_ang": [-0.04], "largest_move_of_a_slab_atom_but_H_ang": 0.96, "bader_charge_e": 0.1, "atoms'_Hirshfeld_moments_muB": [1.9], "moment_of_the_cell_muB": 2.0, "highest_filled_and_lowest_empty_level_on_the_mesh_from_the_vacuum_eV": [-4.47, -2.89]}}, "free_atom's_unpaired_electrons": {"r²SCAN+rVV10": 4.0, "PBEsol": 4.0, "rev-vdW-DF2": 4.0, "HSE06+D3(BJ)": 4.0}, "bulk_metal_cohesive_energy_eV": {"r²SCAN+rVV10": 6.67, "PBEsol": 7.77, "rev-vdW-DF2": 7.16}, "clean_slab_in_r²SCAN+rVV10": {"band_edges_from_the_vacuum_on_a_2x2_mesh_through_Gamma_eV": [-8.56, -1.8]}, "other_runs": "Those of the lone adatom, the clean slab and the other references are in this pair's record of two atoms, and each smaller cluster's in its own.", "notes_on_the_results": {"doubts": ["Under the lone adatom, a slab atom over 4.5 Å away moved by 0.5 Å, so its energy may include a change of the surface itself.", "Under the heaped cluster, a slab atom over 4.5 Å away moved by 0.5 Å, so its energy may include a change of the surface itself.", "With 1, 2, 3 and 4 Ru a reacted structure lies lower in r²SCAN+rVV10, so the intact ones that the energies use are only metastable.", "The program questioned the state or energy of the heaped cluster in HSE06+D3(BJ) (dispersion_reference_change)."]}, "run_times": ["relaxations with a learned potential, and not DFT, 5 runs (108 atoms): 1 to 18 s each on one shared H100.", "search for a cluster's structures on the learned potential PET-MAD-S v1.6.0 (108 atoms): 441 s on 8 vCPUs (Intel Xeon).", "search for a cluster's structures on the learned potential PET-OMat-S v1.0.0 (108 atoms): 604 s on 8 vCPUs (Intel Xeon).", "r²SCAN+rVV10 points of a first look at a cluster, in the DFT code, 9 runs (108 atoms): 339 to 746 s each on 8 vCPUs (AMD EPYC 9755, Intel Xeon).", "r²SCAN+rVV10 points of a first look at a cluster (first steps chosen on PET-MAD-S v1.6.0, corrected to them), in the DFT code, 8 runs (108 atoms): 601 to 1,157 s each on 8 vCPUs (AMD EPYC 9755, Intel Xeon).", "r²SCAN+rVV10 points of a first look at a cluster (first steps chosen on PET-OMat-S v1.0.0, corrected to them), in the DFT code (108 atoms): 505 s on 16 vCPUs (Intel Xeon).", "r²SCAN+rVV10 points of a first look at a cluster (first steps chosen on PET-OMat-S v1.0.0, corrected to them), in the DFT code, 4 runs (108 atoms): 437 to 771 s each on 8 vCPUs (AMD EPYC 9755, Intel Xeon).", "r²SCAN+rVV10 points that relax a cluster (first steps chosen on PET-MAD-S v1.6.0, corrected to them), in the DFT code, 4 runs (108 atoms): 725 to 1,456 s each on 8 vCPUs (AMD EPYC, AMD EPYC 9755, Intel Xeon).", "r²SCAN+rVV10 points that relax a cluster, in the DFT code, 5 runs (108 atoms): 249 to 2,992 s each on 8 vCPUs (AMD EPYC 9755).", "r²SCAN+rVV10 points that relax a cluster (first steps chosen on PET-OMat-S v1.0.0, corrected to them), in the DFT code (108 atoms): 2,645 s on 8 vCPUs (AMD EPYC 9755).", "r²SCAN+rVV10 points that relax a cluster, with the search for lower states (first steps chosen on PET-MAD-S v1.6.0, corrected to them), in the DFT code (108 atoms): 3,321 s on 16 vCPUs (Intel Xeon 6975P-C).", "r²SCAN+rVV10 points that relax a cluster, with the search for lower states, in the DFT code, 3 runs (108 atoms): 751 to 1,255 s each on 16 vCPUs (Intel Xeon, Intel Xeon 6975P-C).", "PBEsol points that relax a cluster, with the search for lower states (first steps chosen on PET-MAD-S v1.6.0, corrected to them), in the DFT code (108 atoms): 375 s on 16 vCPUs (Intel Xeon).", "rev-vdW-DF2 points that relax a cluster, with the search for lower states (first steps chosen on PET-MAD-S v1.6.0, corrected to them), in the DFT code (108 atoms): 544 s on 16 vCPUs (Intel Xeon).", "HSE06+D3(BJ) single point of a cluster on its slab, with the search for lower states, in the DFT code, 2 runs (108 atoms): 7,885 to 10,475 s each on 32 vCPUs (AMD EPYC, Intel Xeon).", "r²SCAN+rVV10 single points of a cluster lifted off its slab, with the search for lower states, in the DFT code, 2 runs (4 atoms): 627 to 752 s each on 8 vCPUs (AMD EPYC 9755, Intel Xeon).", "PBEsol points that relax a cluster, with the search for lower states, in the DFT code (108 atoms): 595 s on 16 vCPUs (Intel Xeon).", "rev-vdW-DF2 points that relax a cluster, with the search for lower states, in the DFT code (108 atoms): 775 s on 16 vCPUs (Intel Xeon)."]}